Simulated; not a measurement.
{"material": "C2/c SrAl₄O₇(001) on I-42d CuInTe₂(110)", "family": "junctions of semiconductors and insulators", "design": {"substrate": "CuInTe2", "film": "SrAl4O7", "fit": 1}, "method": "One abrupt interface between two stoichiometric slabs in vacuum, at 0 K, with the film strained to the substrate. Indices are on the axes of each space group's standard setting. Each crystal was relaxed beforehand in r²SCAN+rVV10 in VASP. The learned potential PET-MAD ranked its faces and endings, and with D3 chose the arrangement, and but for magnetic metals and some other magnets set the film's thinning and inner displacements and each slab's far face, which DFT holds as they are. r²SCAN+rVV10 in our DFT code (PAW, 480 eV, dipole correction) relaxed up to 6 Å on each side of the interface, and the same atoms of each slab alone, for up to three pairs of endings. The values are those of the pair with the highest work of separation less the cost of its two cuts, which is the potential's less what the bare slabs gain in DFT. Band edges are those of the unstrained bulk crystals in HSE06, plus any spin–orbit shift from r²SCAN in VASP, lined up by the atoms' potentials in each slab's middle, and followed to the interface along any field there.", "check_against_measurements": {"summary": "The valence offsets were compared with published measurements on 103 pairs, whatever face was measured, and the conduction offsets on 40, many of them derived from measured gaps. They were 0.91 and 0.93 eV off (root mean square). Half of the valence offsets were within 0.38 eV, but 19 missed by over 1 eV, and the worst by 3.9 eV. Sorted afterwards, those with a face that is said to be made neutral by a partly filled plane, or with a warning of a field, did no better than predicting no change, and those with a gap of over 6 eV were about 1.2 eV off. The work and the dipole are unchecked. About a fifth of the library was added after this comparison: most of its magnets, ordered alloys and semimetals, every crystal of over 24 atoms, and those with Pr, Nd or a noble gas.", "properties": {"valence offset": {"bar": "missed, with a mean error in a change of 0.92 eV, against a bar of 0.35 and 1.76 for predicting no change", "least_change_taken_as_resolved": "0.95 eV"}, "conduction offset": {"bar": "missed, with a mean error in a change of 0.70 eV, against a bar of 0.35 and 1.42 for predicting no change", "least_change_taken_as_resolved": "0.95 eV"}}}, "known_limit": "Our DFT code often warns that a k-mesh, which is shifted off Γ, lacks the crystal's symmetry. For 107 bulk crystals with that warning, the HSE06 gaps were within 0.1 eV of VASP's. Its effect on the slabs is untested.", "warnings": ["Nothing tests how far the two crystals would react in time, or whether this interface could be grown. Other faces, endings or oxygen contents can give very different values."], "caution": "Some of these results are doubtful; see the notes after them.", "substrate": {"formula": "CuInTe2", "space_group": "I-42d", "lattice_lengths_A": [6.209, 6.209, 12.407], "face": "(110)", "cells_in_the_ending": 1, "outer_planes_before_relaxing": "CuInTe, Te at 0.3 Å, CuInTe at 2.3 Å, Te at 2.5 Å", "on_the_relaxed_bare_face": "each element's outermost atom lies at a depth of 0.0 Å for Te, 0.9 Å for Cu and 0.9 Å for In", "hse06_gap_eV": 0.83, "r2scan_rvv10_gap_without_spin_orbit_coupling_eV": 0.46, "spin_orbit_coupling_included": true, "bare_ionisation_energy_eV": 5.0, "bare_electron_affinity_eV": 4.17}, "film": {"formula": "SrAl4O7", "space_group": "C2/c", "lattice_lengths_A": [13.008, 9.011, 5.534], "face": "(001)", "cells_in_the_ending": 1, "outer_planes_before_relaxing": "O₂, AlO at 0.7 Å, SrAl₂O at 1.1 Å, AlO at 1.4 Å", "on_the_relaxed_bare_face": "each element's outermost atom lies at a depth of 0.0 Å for O, 0.7 Å for Al and 0.7 Å for Sr", "note": "The lattice lengths are the unstrained crystal's, and the bare levels the strained film's.", "hse06_gap_eV": 5.59, "r2scan_rvv10_gap_without_spin_orbit_coupling_eV": 4.42, "spin_orbit_coupling_included": true, "bare_ionisation_energy_eV": 8.0, "bare_electron_affinity_eV": 2.41}, "fit": "1 cell of SrAl₄O₇(001) on 1 of CuInTe₂(110), with [1-10] along [1-11], in 54.5 Å² and 128 atoms; the film is strained by −2.6% and −4.6% in the plane and +2.5% along its normal", "values": {"valence_offset_eV": -2.99, "conduction_offset_eV": 1.77, "work_of_separation_J_per_m2": 0.65, "shortest_distance_across_A": 2.12, "interface_dipole_eV": 0.0, "alignment": "straddling (type I), with the lower conduction edge in CuInTe₂ and the higher valence edge in CuInTe₂"}, "standard_errors": {}, "definitions": {"valence_offset_eV": "The film's valence edge less the substrate's.", "conduction_offset_eV": "The film's conduction edge less the substrate's.", "work_of_separation_J_per_m2": "The energy to part the interface into two relaxed slabs, with the film still strained.", "shortest_distance_across_A": "The shortest distance between an atom of the substrate and one of the film.", "interface_dipole_eV": "How far joining raises the film's levels against the substrate's, from where a common vacuum level puts them."}, "search": ["the learned potential PET-MAD, with D3's dispersion, relaxed 32 placings, and has a work of separation of 0.72 J/m² for this one", "CuInTe₂ ends, before relaxing and in one cell of its face, in CuInTe, Te at 0.3 Å, CuInTe at 2.3 Å, Te at 2.5 Å", "SrAl₄O₇ ends, before relaxing and in one cell of its face, in O₂, AlO at 0.7 Å, SrAl₂O at 1.1 Å, AlO at 1.4 Å"], "other_endings": [], "bonding": "shortest distance across 2.12 Å (O–In, the film's atom first); contacts within 1.17 times their covalent radii and 0.7 Å of both atoms' shortest: O–In 3.7 per nm² at 2.12–2.29 Å, O–Cu 1.8 per nm² at 2.20 Å, Al–Te 3.7 per nm² at 2.64–2.80 Å, Al–Cu 1.8 per nm² at 2.86 Å, Sr–Te 1.8 per nm² at 3.44 Å", "structure": {"cell_A": [[7.6, 0.0, 0.0], [-2.527, 7.167, 0.0], [0.0, 0.0, 56.0]], "symbols": "Te Cu In Te Te Cu In Te Te Cu In Te Te Cu In Te Te Cu In Te Te Cu In Te Te Cu In Te Te Cu In Te Te Cu In Te Te Cu In Te Te Cu In Te O O O Al Al Sr O Al Al O O O O O O Al Al Sr O Al Al O O O O O O Al Al Sr O Al Al O O O O O O Al Al Sr O Al Al O O O O O O Al Al Sr O Al Al O O O O O O Al Al Sr O Al Al O O O O O O Al Al Sr O Al Al O O O", "substrate_atoms": 44, "positions_from_the_learned_potential_A": [[-0.02, 2.8, 7.23], [2.16, 3.86, 8.04], [7.07, 0.18, 8.05], [2.29, 6.18, 7.12], [3.76, 2.51, 9.45], [1.48, 7.07, 9.38], [-1.27, 3.65, 9.58], [-1.06, 6.42, 9.75], [2.63, 6.36, 11.6], [-2.52, 7.16, 11.73], [2.54, 3.55, 11.75], [-0.08, 2.56, 11.9], [-1.35, 6.15, 13.8], [6.34, 3.58, 13.95], [3.8, 0.0, 13.95], [3.89, 2.81, 14.1], [0.09, 2.81, 15.99], [2.54, 3.58, 16.14], [7.6, 0.0, 16.14], [2.45, 6.15, 16.29], [3.72, 2.56, 18.19], [3.8, 0.0, 18.34], [6.34, 3.58, 18.34], [-1.17, 6.39, 18.49], [2.63, 6.39, 20.38], [7.6, 0.0, 20.53], [2.54, 3.58, 20.53], [-0.08, 2.56, 20.68], [-1.35, 6.15, 22.58], [6.34, 3.58, 22.73], [3.8, 0.0, 22.73], [3.89, 2.81, 22.88], [0.09, 2.81, 24.75], [2.54, 3.56, 24.93], [0.01, 0.01, 24.94], [2.48, 6.12, 25.03], [3.73, 2.44, 26.91], [1.28, 7.05, 27.1], [6.25, 3.64, 27.01], [-1.17, 6.41, 27.29], [2.72, 6.26, 29.02], [-0.06, 0.18, 29.22], [2.97, 3.47, 29.36], [0.03, 2.79, 29.27], [1.37, 6.93, 48.88], [5.45, 2.53, 48.72], [-1.13, 5.38, 48.66], [6.57, 1.55, 47.93], [2.71, 5.92, 48.23], [2.97, 2.07, 48.22], [3.67, 4.5, 48.56], [5.36, 4.21, 48.18], [0.17, 6.11, 47.86], [3.82, 7.09, 47.57], [1.5, 5.16, 47.12], [0.32, 2.18, 47.08], [-0.34, 7.15, 46.54], [5.87, 3.88, 46.34], [3.7, 2.12, 45.92], [-0.25, 3.09, 45.68], [1.93, 5.19, 45.43], [5.07, 6.94, 45.42], [3.63, 4.98, 45.39], [4.48, 3.51, 45.28], [3.04, 0.71, 45.19], [0.82, 4.07, 44.77], [1.71, 6.74, 44.57], [6.84, 1.94, 44.42], [2.03, 0.91, 43.78], [4.72, 3.29, 43.52], [-2.1, 5.98, 43.17], [5.94, 2.16, 42.92], [1.98, 6.53, 42.81], [1.4, 3.04, 42.69], [2.77, 5.01, 42.69], [4.46, 4.77, 42.57], [-0.97, 7.03, 42.45], [5.32, 0.74, 42.21], [0.51, 6.28, 41.85], [-0.82, 2.95, 41.6], [1.01, 0.74, 41.06], [4.75, 4.59, 40.81], [2.47, 2.96, 40.45], [6.23, 3.83, 40.2], [0.8, 6.09, 40.08], [6.39, 0.66, 39.96], [2.49, 5.85, 39.96], [3.28, 4.34, 39.85], [1.85, 1.54, 39.73], [-0.23, 4.88, 39.48], [3.07, 0.41, 39.13], [5.75, 2.79, 38.88], [0.84, 1.75, 38.33], [3.53, 4.13, 38.08], [4.3, 6.82, 37.73], [4.75, 3.01, 37.47], [3.31, 0.21, 37.36], [0.21, 3.88, 37.25], [1.58, 5.86, 37.24], [3.26, 5.61, 37.13], [0.36, 0.71, 37.0], [4.12, 1.58, 36.76], [-0.68, 7.12, 36.4], [5.6, 3.81, 36.18], [-0.16, 1.59, 35.6], [3.57, 5.48, 35.36], [1.33, 3.8, 34.93], [5.01, 4.63, 34.79], [-0.42, 6.89, 34.65], [5.21, 1.43, 34.55], [1.27, 6.66, 34.45], [2.13, 5.18, 34.35], [0.67, 2.37, 34.25], [-1.44, 5.66, 34.03], [1.86, 1.19, 33.67], [4.43, 3.5, 33.59], [-0.38, 2.63, 32.87], [2.53, 5.09, 32.58], [5.34, 0.81, 32.09], [3.53, 3.65, 32.13], [2.0, 0.9, 31.9], [-1.14, 4.86, 31.74], [0.41, 6.66, 31.58], [2.1, 6.5, 31.57], [6.83, 1.49, 31.61], [2.5, 2.46, 31.35], [0.46, 0.3, 31.32], [4.5, 4.0, 30.74]], "relaxed_positions_A": [[-0.02, 2.8, 7.23], [2.16, 3.86, 8.04], [7.07, 0.18, 8.05], [2.29, 6.18, 7.12], [3.76, 2.51, 9.45], [1.48, 7.07, 9.38], [-1.27, 3.65, 9.58], [-1.06, 6.42, 9.75], [2.63, 6.36, 11.6], [-2.52, 7.16, 11.73], [2.54, 3.55, 11.75], [-0.08, 2.56, 11.9], [-1.35, 6.15, 13.8], [6.34, 3.58, 13.95], [3.8, 0.0, 13.95], [3.89, 2.81, 14.1], [0.09, 2.81, 15.99], [2.54, 3.58, 16.14], [7.6, 0.0, 16.14], [2.45, 6.15, 16.29], [3.72, 2.56, 18.19], [3.8, 0.0, 18.34], [6.34, 3.58, 18.34], [-1.17, 6.39, 18.49], [2.63, 6.39, 20.38], [7.6, 0.0, 20.53], [2.54, 3.58, 20.53], [-0.08, 2.56, 20.68], [-1.35, 6.15, 22.58], [6.34, 3.58, 22.73], [3.8, 0.0, 22.73], [3.89, 2.81, 22.88], [0.08, 2.81, 24.75], [2.53, 3.57, 24.91], [0.02, -0.01, 24.95], [2.47, 6.12, 25.04], [3.71, 2.45, 26.9], [1.27, 7.07, 27.08], [6.24, 3.61, 27.01], [-1.16, 6.4, 27.3], [2.71, 6.29, 29.03], [-0.04, 0.18, 29.19], [2.98, 3.5, 29.36], [0.03, 2.78, 29.27], [1.36, 6.92, 48.89], [5.45, 2.53, 48.73], [-1.13, 5.38, 48.68], [6.56, 1.55, 47.94], [2.71, 5.92, 48.24], [2.97, 2.07, 48.23], [3.67, 4.5, 48.57], [5.36, 4.21, 48.19], [0.17, 6.1, 47.87], [3.82, 7.09, 47.58], [1.49, 5.16, 47.13], [0.32, 2.18, 47.09], [-0.34, 7.15, 46.55], [5.86, 3.88, 46.35], [3.7, 2.12, 45.93], [-0.25, 3.09, 45.69], [1.93, 5.19, 45.44], [5.07, 6.94, 45.43], [3.62, 4.98, 45.4], [4.48, 3.51, 45.29], [3.03, 0.71, 45.2], [0.82, 4.07, 44.78], [1.71, 6.74, 44.58], [6.84, 1.94, 44.43], [2.03, 0.91, 43.79], [4.72, 3.28, 43.54], [-2.11, 5.97, 43.19], [5.94, 2.16, 42.93], [1.98, 6.53, 42.82], [1.4, 3.04, 42.7], [2.77, 5.01, 42.7], [4.45, 4.77, 42.59], [-0.97, 7.03, 42.46], [5.31, 0.74, 42.22], [0.51, 6.27, 41.86], [-0.82, 2.95, 41.61], [1.01, 0.74, 41.07], [4.75, 4.59, 40.82], [2.47, 2.96, 40.46], [6.23, 3.83, 40.21], [0.8, 6.09, 40.09], [6.38, 0.65, 39.97], [2.49, 5.85, 39.97], [3.28, 4.33, 39.86], [1.84, 1.53, 39.74], [-0.24, 4.88, 39.49], [3.06, 0.41, 39.14], [5.75, 2.78, 38.89], [0.84, 1.75, 38.34], [3.52, 4.13, 38.09], [4.3, 6.82, 37.74], [4.74, 3.0, 37.48], [3.31, 0.2, 37.37], [0.21, 3.88, 37.26], [1.57, 5.86, 37.25], [3.26, 5.61, 37.14], [0.36, 0.71, 37.02], [4.12, 1.58, 36.77], [-0.69, 7.12, 36.41], [5.6, 3.82, 36.2], [-0.16, 1.61, 35.62], [3.57, 5.49, 35.37], [1.33, 3.81, 34.94], [5.01, 4.64, 34.8], [-0.42, 6.9, 34.65], [5.21, 1.43, 34.55], [1.27, 6.66, 34.46], [2.13, 5.19, 34.35], [0.67, 2.38, 34.27], [-1.44, 5.67, 34.04], [1.85, 1.2, 33.69], [4.41, 3.51, 33.61], [-0.39, 2.63, 32.89], [2.52, 5.09, 32.59], [5.34, 0.81, 32.11], [3.52, 3.66, 32.14], [2.0, 0.91, 31.9], [-1.15, 4.87, 31.73], [0.4, 6.67, 31.6], [2.09, 6.51, 31.58], [6.82, 1.5, 31.62], [2.5, 2.47, 31.35], [0.45, 0.31, 31.33], [4.5, 4.01, 30.75]], "largest_force_eV_per_A": 0.04}, "notes_on_the_results": {"warnings": ["In the slab of SrAl₄O₇, the elements' potentials have shifted from the bulk's by amounts that differ by 0.49 eV, and their mean places its edges.", "Alone, the slab of SrAl₄O₇ has rearranged, moving an atom of O by 1.6 Å. Its bare levels are that slab's, and the work is measured against it."]}, "run_times": ["structure search with the learned potential PET-MAD and D3 (128 atoms): 317 s on 16 vCPUs (Intel Xeon).", "r²SCAN+rVV10 potentials and edges of a bulk crystal in our DFT code, 2 runs (8 to 24 atoms): 6 to 7 s each on 16 vCPUs (AMD EPYC).", "HSE06 band edges of a bulk crystal in our DFT code, 2 runs (8 to 24 atoms): 14 to 15 s each on 16 vCPUs (AMD EPYC).", "r²SCAN+rVV10 relaxation of a slab in our DFT code, 3 runs (44 to 128 atoms): 80 to 492 s each on 16 vCPUs (Intel Xeon).", "r²SCAN+rVV10 single point of a slab in our DFT code, 3 runs (44 to 128 atoms): 51 to 252 s each on 16 vCPUs (Intel Xeon)."]}